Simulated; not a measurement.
{"material": "I4/mmm Ba₄As₂O(101) on I-42d CuBSe₂(103)", "family": "junctions of semiconductors and insulators", "design": {"substrate": "CuBSe2", "film": "Ba4As2O", "fit": 1}, "method": "One abrupt interface between two stoichiometric slabs in vacuum, at 0 K, with the film strained to the substrate. Indices are on the axes of each space group's standard setting. Each crystal was relaxed beforehand in r²SCAN+rVV10 in VASP. The learned potential PET-MAD ranked its faces and endings, and with D3 chose the arrangement, and but for magnetic metals and some other magnets set the film's thinning and inner displacements and each slab's far face, which DFT holds as they are. r²SCAN+rVV10 in our DFT code (PAW, 480 eV, dipole correction) relaxed up to 6 Å on each side of the interface, and the same atoms of each slab alone, for up to three pairs of endings. The values are those of the pair with the highest work of separation less the cost of its two cuts, which is the potential's less what the bare slabs gain in DFT. Band edges are those of the unstrained bulk crystals in HSE06, plus any spin–orbit shift from r²SCAN in VASP, lined up by the atoms' potentials in each slab's middle, and followed to the interface along any field there.", "check_against_measurements": {"summary": "The valence offsets were compared with published measurements on 103 pairs, whatever face was measured, and the conduction offsets on 40, many of them derived from measured gaps. They were 0.91 and 0.93 eV off (root mean square). Half of the valence offsets were within 0.38 eV, but 19 missed by over 1 eV, and the worst by 3.9 eV. Sorted afterwards, those with a face that is said to be made neutral by a partly filled plane, or with a warning of a field, did no better than predicting no change, and those with a gap of over 6 eV were about 1.2 eV off. The work and the dipole are unchecked. About a fifth of the library was added after this comparison: most of its magnets, ordered alloys and semimetals, every crystal of over 24 atoms, and those with Pr, Nd or a noble gas.", "properties": {"valence offset": {"bar": "missed, with a mean error in a change of 0.92 eV, against a bar of 0.35 and 1.76 for predicting no change", "least_change_taken_as_resolved": "0.95 eV"}, "conduction offset": {"bar": "missed, with a mean error in a change of 0.70 eV, against a bar of 0.35 and 1.42 for predicting no change", "least_change_taken_as_resolved": "0.95 eV"}}}, "known_limit": "Our DFT code often warns that a k-mesh, which is shifted off Γ, lacks the crystal's symmetry. For 107 bulk crystals with that warning, the HSE06 gaps were within 0.1 eV of VASP's. Its effect on the slabs is untested.", "warnings": ["Nothing tests how far the two crystals would react in time, or whether this interface could be grown. Other faces, endings or oxygen contents can give very different values."], "caution": "Some of these results are doubtful; see the notes after them.", "substrate": {"formula": "CuBSe2", "space_group": "I-42d", "lattice_lengths_A": [5.273, 5.273, 9.643], "face": "(103)", "cells_in_the_ending": 1, "outer_planes_before_relaxing": "Cu, Se at 0.3 Å, CuSe at 0.8 Å, B at 1.4 Å", "on_the_relaxed_bare_face": "each element's outermost atom lies at a depth of 0.0 Å for Se, 0.4 Å for Cu and 1.6 Å for B", "hse06_gap_eV": 2.34, "r2scan_rvv10_gap_without_spin_orbit_coupling_eV": 1.66, "spin_orbit_coupling_included": true, "bare_ionisation_energy_eV": 5.58, "bare_electron_affinity_eV": 3.23}, "film": {"formula": "Ba4As2O", "space_group": "I4/mmm", "lattice_lengths_A": [5.136, 5.136, 17.242], "face": "(101)", "cells_in_the_ending": 1, "outer_planes_before_relaxing": "Ba, As at 0.9 Å, Ba at 1.6 Å, As at 2.3 Å", "on_the_relaxed_bare_face": "each element's outermost atom lies at a depth of 0.0 Å for Ba, 0.8 Å for As and 3.2 Å for O", "note": "The lattice lengths are the unstrained crystal's, and the bare levels the strained film's.", "hse06_gap_eV": 1.13, "r2scan_rvv10_gap_without_spin_orbit_coupling_eV": 0.94, "spin_orbit_coupling_included": true, "bare_ionisation_energy_eV": 2.78, "bare_electron_affinity_eV": 1.65}, "fit": "1 cell of Ba₄As₂O(101) on 1 of CuBSe₂(103), with [010] along [010], in 48.9 Å² and 91 atoms; the film is strained by +3.0% and +2.7% in the plane and −1.7% along its normal", "values": {"valence_offset_eV": 0.97, "conduction_offset_eV": -0.25, "work_of_separation_J_per_m2": 1.12, "shortest_distance_across_A": 2.26, "interface_dipole_eV": -1.83, "alignment": "straddling (type I), with the lower conduction edge in Ba₄As₂O and the higher valence edge in Ba₄As₂O"}, "standard_errors": {"valence_offset_eV": 0.06, "conduction_offset_eV": 0.06, "interface_dipole_eV": 0.06}, "definitions": {"valence_offset_eV": "The film's valence edge less the substrate's.", "conduction_offset_eV": "The film's conduction edge less the substrate's.", "work_of_separation_J_per_m2": "The energy to part the interface into two relaxed slabs, with the film still strained.", "shortest_distance_across_A": "The shortest distance between an atom of the substrate and one of the film.", "interface_dipole_eV": "How far joining raises the film's levels against the substrate's, from where a common vacuum level puts them.", "standard_errors": "Rough allowances for tied endings, a field in a slab, charge in r²SCAN's bands or a semimetal's gap on the k-mesh. They aren't statistical, and leave out the method's own error."}, "search": ["the learned potential PET-MAD, with D3's dispersion, relaxed 64 placings of 4 pairs of endings, and has a work of separation of 1.20 J/m² for this one", "CuBSe₂ ends, before relaxing and in one cell of its face, in Cu, Se at 0.3 Å, CuSe at 0.8 Å, B at 1.4 Å", "Ba₄As₂O ends, before relaxing and in one cell of its face, in Ba, As at 0.9 Å, Ba at 1.6 Å, As at 2.3 Å"], "other_endings": ["in the same DFT with CuBSe₂ ending in Se, B at 0.5 Å, Se at 0.8 Å, B at 1.2 Å, which ranks 0.11 J/m² behind: valence offset +0.63 eV, conduction offset −0.59 eV, dipole −2.77 eV and work of separation 1.01 J/m², with a bare ionisation energy of 6.18 eV for CuBSe₂ and As–B nearest across (its joined cell's furthest atom, of Ba, moved 0.89 Å; less sure, for a field in a slab and a slab that may have changed form)", "in the same DFT with Ba₄As₂O ending in BaO, Ba at 0.9 Å, As at 1.8 Å, Ba at 2.5 Å, which ranks 0.23 J/m² behind: valence offset +1.28 eV, conduction offset +0.07 eV, dipole −1.86 eV and work of separation 0.88 J/m², with a bare ionisation energy of 2.44 eV for Ba₄As₂O and O–Cu nearest across (its joined cell's furthest atom, of Cu, moved 0.63 Å; less sure, for next to no gap in the joined cell and a slab that may have changed form)"], "bonding": "shortest distance across 2.26 Å (As–Cu, the film's atom first); contacts within 1.17 times their covalent radii and 0.7 Å of both atoms' shortest: As–Cu 2.0 per nm² at 2.26 Å, Ba–Se 10.2 per nm² at 3.26–3.89 Å, Ba–Cu 4.1 per nm² at 3.42–3.89 Å", "structure": {"cell_A": [[5.273, 0.0, 0.0], [-2.637, 9.264, 0.0], [0.0, 0.0, 57.6]], "symbols": "Se B Se B Se Cu Se Cu Se B Se B Se Cu Se Cu Se B Se B Se Cu Se Cu Se B Se B Se Cu Se Cu Se B Se B Se Cu Se Cu Se B Se B Se Cu Se Cu Se B Se B Se Cu Se Cu Ba O Ba As Ba As Ba Ba O Ba As Ba As Ba Ba O Ba As Ba As Ba Ba O Ba As Ba As Ba Ba O Ba As Ba As Ba", "substrate_atoms": 56, "positions_from_the_learned_potential_A": [[1.36, 3.36, 7.23], [0.46, 2.1, 8.29], [1.06, 0.19, 8.08], [2.91, 7.96, 9.14], [-1.3, 6.28, 9.0], [2.54, 4.31, 9.07], [4.23, 2.55, 9.58], [2.6, 0.84, 9.86], [1.23, 8.12, 10.14], [-0.0, 6.44, 10.62], [1.12, 4.75, 10.94], [-0.02, 3.03, 11.31], [1.31, 1.48, 11.76], [2.65, 8.76, 11.95], [-1.07, 7.0, 12.32], [2.63, 5.27, 12.67], [3.96, 3.32, 12.88], [2.64, 1.77, 13.34], [3.71, 0.02, 13.69], [-0.0, 7.53, 14.03], [1.32, 5.98, 14.5], [-0.0, 4.02, 14.72], [1.56, 2.27, 15.06], [-0.0, 0.52, 15.4], [-1.32, 7.82, 15.62], [2.64, 6.27, 16.09], [3.71, 4.52, 16.43], [2.64, 2.77, 16.78], [3.96, 1.22, 17.25], [-0.0, 8.53, 17.46], [1.56, 6.77, 17.8], [-0.0, 5.02, 18.15], [1.32, 3.06, 18.36], [-0.0, 1.51, 18.83], [-1.56, 9.02, 19.18], [2.64, 7.27, 19.52], [-1.32, 5.73, 19.99], [2.64, 3.76, 20.21], [4.2, 2.01, 20.55], [2.65, 0.25, 20.87], [1.32, 7.57, 21.12], [-0.01, 6.02, 21.54], [1.09, 4.29, 21.93], [0.01, 2.53, 22.25], [1.33, 0.94, 22.69], [2.59, 8.28, 23.01], [-1.07, 6.55, 23.29], [2.47, 4.81, 23.84], [3.92, 2.84, 23.83], [2.62, 1.25, 24.29], [1.18, 8.81, 24.84], [0.35, 7.04, 24.59], [1.13, 5.66, 25.73], [0.46, 3.5, 25.19], [1.69, 1.71, 26.04], [-1.94, 8.82, 26.62], [3.48, 3.55, 50.37], [0.85, 2.91, 50.2], [0.85, 0.7, 49.1], [-1.8, 6.52, 48.59], [0.84, 4.62, 48.23], [3.48, 1.91, 47.34], [0.84, 7.85, 46.38], [3.48, 4.96, 45.64], [0.84, 5.22, 45.71], [0.85, 1.79, 44.77], [-1.79, 7.98, 43.89], [0.84, 5.62, 43.18], [3.48, 3.38, 42.53], [3.48, 0.11, 41.62], [-1.8, 6.47, 40.8], [0.84, 6.72, 40.87], [0.85, 3.3, 39.93], [0.84, 0.22, 39.05], [0.84, 7.13, 38.34], [3.48, 4.89, 37.69], [3.48, 1.62, 36.78], [-1.8, 7.98, 35.96], [0.84, 8.24, 36.03], [0.85, 4.81, 35.09], [0.84, 1.73, 34.22], [0.84, 8.64, 33.51], [-1.79, 6.4, 32.85], [3.46, 3.08, 31.84], [0.84, 0.32, 31.13], [3.47, 0.47, 31.09], [0.83, 6.3, 30.42], [0.8, 3.23, 29.5], [3.49, 0.53, 28.48], [-1.77, 7.56, 28.54], [3.53, 4.48, 27.52]], "relaxed_positions_A": [[1.36, 3.36, 7.23], [0.46, 2.1, 8.29], [1.06, 0.19, 8.08], [2.91, 7.96, 9.14], [-1.3, 6.28, 9.0], [2.54, 4.31, 9.07], [4.23, 2.55, 9.58], [2.6, 0.84, 9.86], [1.23, 8.12, 10.14], [-0.0, 6.44, 10.62], [1.12, 4.75, 10.94], [-0.02, 3.03, 11.31], [1.31, 1.48, 11.76], [2.65, 8.76, 11.95], [-1.07, 7.0, 12.32], [2.63, 5.27, 12.67], [3.96, 3.32, 12.88], [2.64, 1.77, 13.34], [3.71, 0.02, 13.69], [0.0, 7.53, 14.03], [1.32, 5.98, 14.5], [0.0, 4.02, 14.72], [1.56, 2.27, 15.06], [0.0, 0.52, 15.4], [-1.32, 7.82, 15.62], [2.64, 6.27, 16.09], [3.71, 4.52, 16.43], [2.64, 2.77, 16.78], [3.96, 1.22, 17.25], [0.0, 8.53, 17.46], [1.56, 6.77, 17.8], [0.0, 5.02, 18.15], [1.32, 3.06, 18.36], [0.0, 1.51, 18.83], [-1.56, 9.02, 19.18], [2.64, 7.27, 19.52], [-1.32, 5.73, 19.99], [2.64, 3.76, 20.21], [4.2, 2.01, 20.55], [2.65, 0.25, 20.87], [1.31, 7.56, 21.13], [-0.03, 6.01, 21.57], [1.09, 4.28, 21.94], [0.01, 2.52, 22.26], [1.32, 0.95, 22.69], [2.61, 8.29, 23.0], [-1.1, 6.53, 23.3], [2.48, 4.76, 23.86], [3.93, 2.81, 23.84], [2.62, 1.21, 24.3], [1.16, 8.8, 24.8], [0.32, 7.03, 24.62], [1.15, 5.65, 25.72], [0.49, 3.49, 25.2], [1.74, 1.71, 26.05], [-1.62, 8.85, 26.79], [3.55, 3.55, 50.42], [0.92, 2.91, 50.24], [0.92, 0.7, 49.14], [-1.72, 6.52, 48.63], [0.92, 4.62, 48.27], [3.56, 1.91, 47.39], [0.92, 7.85, 46.43], [3.55, 4.96, 45.68], [0.92, 5.22, 45.75], [0.92, 1.8, 44.81], [-1.72, 7.98, 43.94], [0.91, 5.62, 43.23], [3.56, 3.38, 42.57], [3.55, 0.11, 41.67], [-1.72, 6.47, 40.84], [0.92, 6.73, 40.91], [0.92, 3.31, 39.97], [0.92, 0.22, 39.1], [0.91, 7.13, 38.39], [3.56, 4.89, 37.73], [3.55, 1.62, 36.83], [-1.72, 7.98, 36.0], [0.92, 8.24, 36.07], [0.92, 4.82, 35.13], [0.92, 1.73, 34.26], [0.91, 8.64, 33.55], [-1.72, 6.4, 32.89], [3.54, 3.05, 31.94], [0.93, 0.33, 31.19], [3.55, 0.44, 31.1], [0.91, 6.31, 30.52], [0.86, 3.23, 29.47], [3.65, 0.56, 28.55], [-1.68, 7.51, 28.62], [3.54, 4.47, 27.6]], "largest_force_eV_per_A": 0.028}, "notes_on_the_results": {"warnings": ["The slab of Ba₄As₂O carries a field, by which its levels are put 0.39 eV lower at the interface than in its middle. The values are less sure for that.", "The crystals have begun to react or mix, and the values include that. These atoms have lost at least half of their shortest bonds to their own crystal, and are bonded to the other: 1 Cu of CuBSe₂ (from Se to As).", "In the joined cell, through much of the slab of Ba₄As₂O, some distances between neighbours have changed by about 0.4 Å beyond any strain, so it may no longer have the structure that is named."]}, "run_times": ["structure search with the learned potential PET-MAD and D3 (91 atoms): 197 s on 16 vCPUs (AMD EPYC).", "r²SCAN+rVV10 potentials and edges of a bulk crystal in our DFT code, 2 runs (7 to 8 atoms): 6 to 9 s each on 16 vCPUs (AMD EPYC).", "HSE06 band edges of a bulk crystal in our DFT code, 2 runs (7 to 8 atoms): 10 to 15 s each on 16 vCPUs (AMD EPYC).", "r²SCAN+rVV10 relaxation of a slab in our DFT code, 7 runs (35 to 91 atoms): 51 to 934 s each on 16 vCPUs (Intel Xeon).", "r²SCAN+rVV10 single point of a slab in our DFT code, 7 runs (35 to 91 atoms): 22 to 201 s each on 16 vCPUs (Intel Xeon)."]}